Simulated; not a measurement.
{"series": "Selective deposition: Ru(tmm)(CO)₃ [tricarbonyl(trimethylenemethane)ruthenium] on a layer of PhPO₃H₂ [phenylphosphonic acid] on each surface", "what_changes": "the surface", "about": "These values are gathered from the members' own records, and the series may have further members that aren't given here. A pair of members is compared in the methods that have both. The methods disagree on it if two put it in opposite orders, each by more than any stated margin, and it's otherwise too close to tell if one is within that margin. Signs are counted likewise. A percentage is null where the mean size is within the margin. Agreement between methods doesn't show that they're right.", "quantities": [{"quantity": "the whole precursor's adsorption energy on the full layer, in eV", "methods_and_checks": ["Plane-wave PAW DFT on slabs in the DFT code. Learned potentials proposed the structures, r²SCAN+rVV10 converged them, and any other method is a single point on those. Energies have no zero-point terms. Each member has the fastest of its searched reactions, by transition-state theory at 250 °C and 10 Pa, so the sort can change along the series. A product can fall back until its by-product leaves, or until a further step uses it up, which is assumed to take a second. An H atom that splits off an arriving molecule on a metal is assumed not to return. The layer is one packing in a small periodic cell, on an ideal slab, and a missing molecule repeats in every cell. A real layer has a range of gaps, and boundaries and dirt, and can spread aside to make room. A co-reactant can also change it, as by hydrolysing a silane's remaining ligands. So these numbers don't say whether a real film grows. No barrier in a layer has been checked against a measurement. Forty cases on layers were searched again, from another seed and with twice the effort. In r²SCAN+rVV10, 76 bound states moved by 0.06 eV on average (5% of the binding), and three were lower by 0.2 to 0.9 eV. 126 reactions' tops moved by 0.15 eV (13% of their mean distance from the gas's level): 12 were lower by 0.2 to 1.3 eV, and 14 higher by 0.2 to 1.0. So the fastest rate at 250 °C moved over a hundredfold on 17 of 75 faces. Both searches share their potentials and their rules for sites, and can miss the same path. These are calculated steps on ideal slabs, and no forecast of whether or where a film grows, even where the methods agree. A rule that we built on such steps called 22 of 50 published cases of selective deposition rightly (44%), where always saying “no selectivity” gets 25."], "members": [{"member": "amorphous SiO₂ with 4.1 OH per nm²", "r²SCAN+rVV10": -0.58, "rev-vdW-DF2": -0.5, "optB88-vdW": -0.74, "HSE06-D3(BJ)": -0.6, "ωB97M-V": -0.66}, {"member": "bare Ru(0001)", "r²SCAN+rVV10": -0.67, "rev-vdW-DF2": -0.55, "optB88-vdW": -0.75}, {"member": "methylated amorphous SiO₂ (a model of SiOCH), with 2.8 Si–CH₃ and 1.4 OH per nm²", "r²SCAN+rVV10": -0.6, "rev-vdW-DF2": -0.49, "optB88-vdW": -0.79, "HSE06-D3(BJ)": -0.71, "ωB97M-V": -0.67}]}, {"quantity": "the energy of the fastest reaction's top on the full layer, from the reactants, in eV", "methods_and_checks": ["Plane-wave PAW DFT on slabs in the DFT code. Learned potentials proposed the structures, r²SCAN+rVV10 converged them, and any other method is a single point on those. Energies have no zero-point terms. Each member has the fastest of its searched reactions, by transition-state theory at 250 °C and 10 Pa, so the sort can change along the series. A product can fall back until its by-product leaves, or until a further step uses it up, which is assumed to take a second. An H atom that splits off an arriving molecule on a metal is assumed not to return. The layer is one packing in a small periodic cell, on an ideal slab, and a missing molecule repeats in every cell. A real layer has a range of gaps, and boundaries and dirt, and can spread aside to make room. A co-reactant can also change it, as by hydrolysing a silane's remaining ligands. So these numbers don't say whether a real film grows. No barrier in a layer has been checked against a measurement. Forty cases on layers were searched again, from another seed and with twice the effort. In r²SCAN+rVV10, 76 bound states moved by 0.06 eV on average (5% of the binding), and three were lower by 0.2 to 0.9 eV. 126 reactions' tops moved by 0.15 eV (13% of their mean distance from the gas's level): 12 were lower by 0.2 to 1.3 eV, and 14 higher by 0.2 to 1.0. So the fastest rate at 250 °C moved over a hundredfold on 17 of 75 faces. Both searches share their potentials and their rules for sites, and can miss the same path. These are calculated steps on ideal slabs, and no forecast of whether or where a film grows, even where the methods agree. A rule that we built on such steps called 22 of 50 published cases of selective deposition rightly (44%), where always saying “no selectivity” gets 25."], "members": [{"member": "amorphous SiO₂ with 4.1 OH per nm²", "note": "[C₆H₆O₃P]* + Ru(tmm)(CO)₃ → [C₆H₆O₃P]Ru(tmm)(CO)₂* + CO, where the inhibitor's group is in square brackets.", "r²SCAN+rVV10": 1.3, "rev-vdW-DF2": 1.41, "optB88-vdW": 1.02, "HSE06-D3(BJ)": 1.29, "ωB97M-V": 0.98}, {"member": "bare Ru(0001)", "note": "[C₆H₆O₃P]* + Ru(tmm)(CO)₃ → [C₆H₆O₃P]Ru(tmm)(CO)₂* + CO, where the inhibitor's group is in square brackets.", "r²SCAN+rVV10": 1.02, "rev-vdW-DF2": 1.1, "optB88-vdW": 0.88}, {"member": "methylated amorphous SiO₂ (a model of SiOCH), with 2.8 Si–CH₃ and 1.4 OH per nm²", "note": "Ru(tmm)(CO)₃ → Ru(tmm)(CO)₂* + CO.", "r²SCAN+rVV10": 1.19, "rev-vdW-DF2": 1.26, "optB88-vdW": 0.89, "HSE06-D3(BJ)": 1.12, "ωB97M-V": 0.93}]}, {"quantity": "the whole precursor's adsorption energy on the layer with one molecule missing, in eV", "methods_and_checks": ["Plane-wave PAW DFT on slabs in the DFT code. Learned potentials proposed the structures, r²SCAN+rVV10 converged them, and any other method is a single point on those. Energies have no zero-point terms. Each member has the fastest of its searched reactions, by transition-state theory at 250 °C and 10 Pa, so the sort can change along the series. A product can fall back until its by-product leaves, or until a further step uses it up, which is assumed to take a second. An H atom that splits off an arriving molecule on a metal is assumed not to return. The layer is one packing in a small periodic cell, on an ideal slab, and a missing molecule repeats in every cell. A real layer has a range of gaps, and boundaries and dirt, and can spread aside to make room. A co-reactant can also change it, as by hydrolysing a silane's remaining ligands. So these numbers don't say whether a real film grows. No barrier in a layer has been checked against a measurement. Forty cases on layers were searched again, from another seed and with twice the effort. In r²SCAN+rVV10, 76 bound states moved by 0.06 eV on average (5% of the binding), and three were lower by 0.2 to 0.9 eV. 126 reactions' tops moved by 0.15 eV (13% of their mean distance from the gas's level): 12 were lower by 0.2 to 1.3 eV, and 14 higher by 0.2 to 1.0. So the fastest rate at 250 °C moved over a hundredfold on 17 of 75 faces. Both searches share their potentials and their rules for sites, and can miss the same path. These are calculated steps on ideal slabs, and no forecast of whether or where a film grows, even where the methods agree. A rule that we built on such steps called 22 of 50 published cases of selective deposition rightly (44%), where always saying “no selectivity” gets 25."], "members": [{"member": "amorphous SiO₂ with 4.1 OH per nm²", "r²SCAN+rVV10": -0.81, "rev-vdW-DF2": -0.74, "optB88-vdW": -1.04, "HSE06-D3(BJ)": -0.87, "ωB97M-V": -0.88}, {"member": "bare Ru(0001)", "r²SCAN+rVV10": -3.95, "rev-vdW-DF2": -3.36, "optB88-vdW": -3.21}]}, {"quantity": "the energy of the fastest reaction's top on the layer with one molecule missing, from the reactants, in eV", "methods_and_checks": ["Plane-wave PAW DFT on slabs in the DFT code. Learned potentials proposed the structures, r²SCAN+rVV10 converged them, and any other method is a single point on those. Energies have no zero-point terms. Each member has the fastest of its searched reactions, by transition-state theory at 250 °C and 10 Pa, so the sort can change along the series. A product can fall back until its by-product leaves, or until a further step uses it up, which is assumed to take a second. An H atom that splits off an arriving molecule on a metal is assumed not to return. The layer is one packing in a small periodic cell, on an ideal slab, and a missing molecule repeats in every cell. A real layer has a range of gaps, and boundaries and dirt, and can spread aside to make room. A co-reactant can also change it, as by hydrolysing a silane's remaining ligands. So these numbers don't say whether a real film grows. No barrier in a layer has been checked against a measurement. Forty cases on layers were searched again, from another seed and with twice the effort. In r²SCAN+rVV10, 76 bound states moved by 0.06 eV on average (5% of the binding), and three were lower by 0.2 to 0.9 eV. 126 reactions' tops moved by 0.15 eV (13% of their mean distance from the gas's level): 12 were lower by 0.2 to 1.3 eV, and 14 higher by 0.2 to 1.0. So the fastest rate at 250 °C moved over a hundredfold on 17 of 75 faces. Both searches share their potentials and their rules for sites, and can miss the same path. These are calculated steps on ideal slabs, and no forecast of whether or where a film grows, even where the methods agree. A rule that we built on such steps called 22 of 50 published cases of selective deposition rightly (44%), where always saying “no selectivity” gets 25."], "members": [{"member": "amorphous SiO₂ with 4.1 OH per nm²", "note": "[C₆H₆O₃P]* + Ru(tmm)(CO)₃ → [C₆H₆O₃P]Ru(tmm)(CO)₂* + CO, where the inhibitor's group is in square brackets.", "r²SCAN+rVV10": 0.91, "rev-vdW-DF2": 1.02, "optB88-vdW": 0.6, "HSE06-D3(BJ)": 0.95, "ωB97M-V": 0.8}, {"member": "bare Ru(0001)", "note": "Ru(tmm)(CO)₃ → Ru(tmm)(CO)₂* + CO*. No top was located."}]}]}